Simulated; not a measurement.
{"material": "R-3c ScBO₃(10-14) on P-31m Li₂ZrF₆(10-10)", "family": "junctions of semiconductors and insulators", "design": {"substrate": "Li2ZrF6", "film": "ScBO3", "fit": 1}, "method": "One abrupt interface between two stoichiometric slabs in vacuum, at 0 K, with the film strained to the substrate. Indices are on the axes of each space group's standard setting. Each crystal was relaxed beforehand in r²SCAN+rVV10 in VASP. The learned potential PET-MAD ranked its faces and endings, and with D3 chose the arrangement, and but for magnetic metals and some other magnets set the film's thinning and inner displacements and each slab's far face, which DFT holds as they are. r²SCAN+rVV10 in our DFT code (PAW, 480 eV, dipole correction) relaxed up to 6 Å on each side of the interface, and the same atoms of each slab alone, for up to three pairs of endings. The values are those of the pair with the highest work of separation less the cost of its two cuts, which is the potential's less what the bare slabs gain in DFT. Band edges are those of the unstrained bulk crystals in HSE06, plus any spin–orbit shift from r²SCAN in VASP, lined up by the atoms' potentials in each slab's middle, and followed to the interface along any field there.", "check_against_measurements": {"summary": "The valence offsets were compared with published measurements on 103 pairs, whatever face was measured, and the conduction offsets on 40, many of them derived from measured gaps. They were 0.91 and 0.93 eV off (root mean square). Half of the valence offsets were within 0.38 eV, but 19 missed by over 1 eV, and the worst by 3.9 eV. Sorted afterwards, those with a face that is said to be made neutral by a partly filled plane, or with a warning of a field, did no better than predicting no change, and those with a gap of over 6 eV were about 1.2 eV off. The work and the dipole are unchecked. About a fifth of the library was added after this comparison: most of its magnets, ordered alloys and semimetals, every crystal of over 24 atoms, and those with Pr, Nd or a noble gas.", "properties": {"valence offset": {"bar": "missed, with a mean error in a change of 0.92 eV, against a bar of 0.35 and 1.76 for predicting no change", "least_change_taken_as_resolved": "0.95 eV"}, "conduction offset": {"bar": "missed, with a mean error in a change of 0.70 eV, against a bar of 0.35 and 1.42 for predicting no change", "least_change_taken_as_resolved": "0.95 eV"}}}, "known_limit": "Our DFT code often warns that a k-mesh, which is shifted off Γ, lacks the crystal's symmetry. For 107 bulk crystals with that warning, the HSE06 gaps were within 0.1 eV of VASP's. Its effect on the slabs is untested.", "warnings": ["Nothing tests how far the two crystals would react in time, or whether this interface could be grown. Other faces, endings or oxygen contents can give very different values."], "caution": "Some of these results are doubtful; see the notes after them.", "substrate": {"formula": "Li2ZrF6", "space_group": "P-31m", "lattice_lengths_A": [4.905, 4.905, 4.611], "face": "(10-10)", "cells_in_the_ending": 1, "outer_planes_before_relaxing": "LiF₂, ZrF₂ at 1.4 Å, LiF₂ at 2.8 Å", "on_the_relaxed_bare_face": "each element's outermost atom lies at a depth of 0.0 Å for F, 0.2 Å for Li and 1.4 Å for Zr", "hse06_gap_eV": 8.98, "r2scan_rvv10_gap_without_spin_orbit_coupling_eV": 7.45, "spin_orbit_coupling_included": true, "bare_ionisation_energy_eV": 10.41, "bare_electron_affinity_eV": 1.42}, "film": {"formula": "ScBO3", "space_group": "R-3c", "lattice_lengths_A": [4.764, 4.764, 15.254], "face": "(10-14)", "cells_in_the_ending": 1, "outer_planes_before_relaxing": "O₂, Sc₂B₂O₂ at 0.8 Å, O₂ at 1.6 Å, O₂ at 2.8 Å", "on_the_relaxed_bare_face": "each element's outermost atom lies at a depth of 0.0 Å for O, 0.8 Å for B and 0.9 Å for Sc", "note": "The lattice lengths are the unstrained crystal's, and the bare levels the strained film's.", "hse06_gap_eV": 6.32, "r2scan_rvv10_gap_without_spin_orbit_coupling_eV": 4.82, "spin_orbit_coupling_included": false, "bare_ionisation_energy_eV": 8.57, "bare_electron_affinity_eV": 2.25}, "fit": "2 cells of ScBO₃(10-14) on 3 of Li₂ZrF₆(10-10), with [1-210] along [0001], in 67.8 Å² and 275 atoms; the film is strained by −1.8% and −3.2% in the plane and +2.1% along its normal", "values": {"valence_offset_eV": 3.22, "conduction_offset_eV": 0.55, "work_of_separation_J_per_m2": 0.66, "shortest_distance_across_A": 1.86, "interface_dipole_eV": 1.38, "alignment": "staggered (type II), with the lower conduction edge in Li₂ZrF₆ and the higher valence edge in ScBO₃"}, "standard_errors": {}, "definitions": {"valence_offset_eV": "The film's valence edge less the substrate's.", "conduction_offset_eV": "The film's conduction edge less the substrate's.", "work_of_separation_J_per_m2": "The energy to part the interface into two relaxed slabs, with the film still strained.", "shortest_distance_across_A": "The shortest distance between an atom of the substrate and one of the film.", "interface_dipole_eV": "How far joining raises the film's levels against the substrate's, from where a common vacuum level puts them."}, "search": ["the learned potential PET-MAD, with D3's dispersion, relaxed 32 placings, and has a work of separation of 0.73 J/m² for this one", "Li₂ZrF₆ ends, before relaxing and in one cell of its face, in LiF₂, ZrF₂ at 1.4 Å, LiF₂ at 2.8 Å", "ScBO₃ ends, before relaxing and in one cell of its face, in O₂, Sc₂B₂O₂ at 0.8 Å, O₂ at 1.6 Å, O₂ at 2.8 Å"], "other_endings": [], "bonding": "shortest distance across 1.86 Å (O–Li, the film's atom first); contacts within 1.17 times their covalent radii and 0.7 Å of both atoms' shortest: O–Li 4.4 per nm² at 1.86–2.02 Å, Sc–F 5.9 per nm² at 2.12–2.38 Å", "structure": {"cell_A": [[4.611, 0.0, 0.0], [0.0, 14.716, 0.0], [0.0, 0.0, 53.76]], "symbols": "F F Li Zr F F Li F F F F Li Zr F F Li F F F F Li Zr F F Li F F F F Li Zr F F Li F F F F Li Zr F F Li F F F F Li Zr F F Li F F F F Li Zr F F Li F F F F Li Zr F F Li F F F F Li Zr F F Li F F F F Li Zr F F Li F F F F Li Zr F F Li F F F F Li Zr F F Li F F F F Li Zr F F Li F F F F Li Zr F F Li F F F F Li Zr F F Li F F O O Sc Sc B B O O O O O O Sc Sc B B O O O O O O Sc Sc B B O O O O O O Sc Sc B B O O O O O O Sc Sc B B O O O O O O Sc Sc B B O O O O O O Sc Sc B B O O O O O O Sc Sc B B O O O O O O Sc Sc B B O O O O O O Sc Sc B B O O O O O O Sc Sc B B O O O O O O Sc Sc B B O O O O O O Sc Sc B B O O O O O O Sc Sc B B O O O O", "substrate_atoms": 135, "positions_from_the_learned_potential_A": [[1.22, 0.96, 6.76], [3.38, 3.94, 6.76], [4.61, 2.46, 6.92], [2.3, 4.91, 8.15], [3.54, 1.6, 8.18], [1.07, 3.3, 8.18], [4.61, 2.46, 9.65], [3.48, 4.09, 9.59], [1.12, 0.81, 9.59], [1.12, 3.27, 11.04], [3.49, 1.64, 11.04], [4.61, 4.91, 11.03], [2.31, 2.45, 12.46], [3.5, 4.09, 12.46], [1.11, 0.82, 12.46], [0.0, 0.0, 13.88], [3.5, 1.63, 13.88], [1.11, 3.27, 13.88], [1.11, 0.82, 15.29], [3.5, 4.09, 15.29], [0.0, 2.45, 15.29], [2.31, 4.91, 16.71], [3.5, 1.64, 16.71], [1.11, 3.27, 16.71], [0.0, 2.45, 18.13], [3.5, 4.09, 18.13], [1.11, 0.82, 18.13], [1.11, 3.27, 19.54], [3.5, 1.63, 19.54], [0.0, 4.91, 19.54], [2.31, 2.45, 20.96], [3.5, 4.09, 20.96], [1.11, 0.82, 20.96], [4.6, 0.03, 22.34], [3.5, 1.67, 22.39], [1.12, 3.26, 22.4], [1.12, 0.8, 23.78], [3.42, 4.09, 23.97], [4.6, 2.43, 23.84], [2.26, 14.6, 25.16], [3.55, 1.44, 25.19], [0.89, 3.46, 25.36], [4.51, 2.23, 26.66], [3.06, 3.59, 26.8], [1.27, 0.95, 26.49], [1.22, 5.87, 6.76], [3.38, 8.84, 6.76], [4.61, 7.36, 6.92], [2.3, 9.81, 8.15], [3.54, 6.51, 8.18], [1.07, 8.21, 8.18], [4.61, 7.36, 9.65], [3.48, 9.0, 9.59], [1.12, 5.71, 9.59], [1.12, 8.17, 11.04], [3.49, 6.54, 11.04], [4.61, 9.81, 11.03], [2.31, 7.36, 12.46], [3.5, 8.99, 12.46], [1.11, 5.72, 12.46], [0.0, 4.91, 13.88], [3.5, 6.54, 13.88], [1.11, 8.18, 13.88], [1.11, 5.72, 15.29], [3.5, 8.99, 15.29], [0.0, 7.36, 15.29], [2.31, 9.81, 16.71], [3.5, 6.54, 16.71], [1.11, 8.17, 16.71], [0.0, 7.36, 18.13], [3.5, 8.99, 18.13], [1.11, 5.72, 18.13], [1.11, 8.18, 19.54], [3.5, 6.54, 19.54], [0.0, 9.81, 19.54], [2.31, 7.36, 20.96], [3.5, 8.99, 20.96], [1.11, 5.72, 20.96], [4.61, 4.89, 22.4], [3.5, 6.56, 22.41], [1.14, 8.16, 22.41], [1.21, 5.71, 23.96], [3.6, 8.99, 23.99], [0.07, 7.31, 23.85], [2.31, 4.89, 25.43], [3.79, 6.32, 25.46], [1.42, 8.07, 25.25], [0.27, 7.37, 26.63], [2.87, 10.19, 27.07], [1.69, 6.14, 26.99], [1.22, 10.78, 6.76], [3.38, 13.75, 6.76], [4.61, 12.27, 6.92], [2.3, 0.0, 8.15], [3.54, 11.41, 8.18], [1.07, 13.12, 8.18], [4.61, 12.27, 9.65], [3.48, 13.9, 9.59], [1.12, 10.62, 9.59], [1.12, 13.08, 11.04], [3.49, 11.45, 11.04], [4.61, 14.72, 11.03], [2.31, 12.26, 12.46], [3.5, 13.9, 12.46], [1.11, 10.63, 12.46], [0.0, 9.81, 13.88], [3.5, 11.44, 13.88], [1.11, 13.08, 13.88], [1.11, 10.63, 15.29], [3.5, 13.9, 15.29], [0.0, 12.26, 15.29], [2.31, 14.72, 16.71], [3.5, 11.45, 16.71], [1.11, 13.08, 16.71], [0.0, 12.26, 18.13], [3.5, 13.9, 18.13], [1.11, 10.63, 18.13], [1.11, 13.08, 19.54], [3.5, 11.44, 19.54], [0.0, 14.72, 19.54], [2.31, 12.26, 20.96], [3.5, 13.9, 20.96], [1.11, 10.63, 20.96], [0.0, 9.79, 22.33], [3.51, 11.41, 22.35], [1.13, 13.09, 22.39], [1.17, 10.67, 23.63], [3.47, 13.91, 23.7], [4.56, 12.3, 23.72], [2.24, 9.94, 25.14], [3.23, 11.7, 25.03], [0.88, 13.1, 25.28], [4.45, 11.95, 26.6], [3.01, 13.73, 26.87], [0.5, 10.28, 26.03], [4.02, 5.36, 47.0], [0.95, 9.03, 47.0], [2.41, 10.01, 46.09], [2.57, 6.33, 46.09], [0.22, 8.2, 46.25], [0.15, 4.52, 46.25], [3.45, 8.21, 46.3], [1.53, 4.53, 46.3], [0.83, 7.31, 45.35], [4.15, 3.63, 45.36], [1.82, 9.75, 44.14], [3.16, 6.07, 44.14], [0.21, 7.07, 43.35], [0.16, 3.39, 43.36], [2.49, 5.21, 43.31], [2.49, 8.89, 43.31], [1.13, 5.21, 43.33], [3.85, 8.89, 43.33], [3.16, 4.37, 42.48], [1.82, 8.04, 42.48], [4.12, 6.78, 41.33], [0.86, 10.46, 41.34], [2.49, 4.09, 40.49], [2.49, 7.77, 40.49], [0.19, 9.61, 40.49], [0.18, 5.93, 40.49], [3.44, 9.61, 40.48], [1.54, 5.93, 40.49], [0.86, 8.77, 39.63], [4.12, 5.09, 39.64], [1.81, 3.8, 38.48], [3.17, 7.48, 38.48], [0.19, 8.48, 37.63], [0.18, 4.8, 37.63], [2.5, 6.64, 37.63], [2.48, 10.32, 37.63], [1.13, 6.64, 37.63], [3.85, 10.31, 37.63], [3.17, 5.79, 36.78], [1.81, 9.47, 36.78], [4.12, 8.19, 35.62], [0.86, 4.51, 35.62], [2.49, 5.5, 34.77], [2.49, 9.18, 34.77], [0.19, 3.66, 34.77], [0.18, 7.34, 34.77], [3.44, 3.66, 34.77], [1.54, 7.34, 34.77], [0.86, 10.18, 33.92], [4.12, 6.5, 33.92], [1.79, 5.23, 32.77], [3.13, 8.9, 32.74], [0.13, 9.9, 31.87], [0.18, 6.2, 31.88], [2.46, 8.06, 31.89], [2.47, 4.38, 31.91], [1.1, 8.07, 31.87], [3.83, 4.41, 31.97], [3.12, 7.2, 31.05], [1.82, 3.54, 31.07], [4.07, 9.63, 29.84], [0.79, 5.88, 29.86], [2.46, 6.85, 29.09], [2.35, 10.61, 29.07], [0.14, 4.93, 29.08], [0.08, 8.72, 28.99], [3.38, 5.02, 29.04], [1.46, 8.71, 28.94], [0.78, 3.96, 28.38], [4.0, 7.86, 28.2], [4.02, 12.71, 47.0], [0.95, 1.68, 47.0], [2.41, 2.65, 46.09], [2.57, 13.69, 46.09], [0.22, 0.84, 46.25], [0.15, 11.88, 46.25], [3.45, 0.85, 46.3], [1.53, 11.89, 46.3], [0.83, 14.67, 45.35], [4.15, 10.99, 45.36], [1.82, 2.4, 44.14], [3.16, 13.43, 44.14], [0.21, 14.43, 43.35], [0.16, 10.75, 43.36], [2.49, 12.57, 43.31], [2.49, 1.53, 43.31], [1.13, 12.57, 43.33], [3.85, 1.53, 43.33], [3.16, 11.72, 42.48], [1.82, 0.69, 42.48], [4.12, 14.14, 41.33], [0.86, 3.1, 41.34], [2.49, 11.45, 40.49], [2.49, 0.41, 40.49], [0.19, 2.26, 40.49], [0.18, 13.29, 40.49], [3.44, 2.25, 40.48], [1.54, 13.29, 40.49], [0.86, 1.41, 39.63], [4.12, 12.45, 39.64], [1.81, 11.16, 38.48], [3.17, 0.12, 38.48], [0.19, 1.12, 37.63], [0.18, 12.15, 37.63], [2.5, 13.99, 37.63], [2.48, 2.96, 37.63], [1.13, 13.99, 37.63], [3.85, 2.96, 37.63], [3.17, 13.15, 36.78], [1.81, 2.12, 36.78], [4.12, 0.83, 35.62], [0.86, 11.86, 35.62], [2.49, 12.86, 34.77], [2.49, 1.82, 34.77], [0.19, 11.02, 34.77], [0.18, 14.7, 34.77], [3.44, 11.02, 34.77], [1.54, 14.7, 34.77], [0.86, 2.82, 33.92], [4.12, 13.85, 33.92], [1.8, 12.61, 32.75], [3.17, 1.53, 32.79], [0.22, 2.58, 31.98], [0.16, 13.62, 31.89], [2.49, 0.72, 31.92], [2.46, 11.76, 31.91], [1.12, 0.71, 31.97], [3.82, 11.75, 31.91], [3.13, 14.6, 31.02], [1.77, 10.92, 31.06], [4.05, 2.36, 30.17], [0.78, 13.48, 29.86], [2.52, 14.37, 29.02], [2.48, 3.1, 29.0], [0.16, 12.52, 29.09], [0.01, 1.59, 29.2], [3.4, 12.44, 29.12], [1.35, 1.34, 29.17], [0.87, 11.75, 28.24], [3.74, 1.2, 28.23]], "relaxed_positions_A": [[1.22, 0.96, 6.76], [3.38, 3.94, 6.76], [4.61, 2.46, 6.92], [2.3, 4.91, 8.15], [3.54, 1.6, 8.18], [1.07, 3.3, 8.18], [4.61, 2.46, 9.65], [3.48, 4.09, 9.59], [1.12, 0.81, 9.59], [1.12, 3.27, 11.04], [3.49, 1.64, 11.04], [4.61, 4.91, 11.03], [2.31, 2.45, 12.46], [3.5, 4.09, 12.46], [1.11, 0.82, 12.46], [0.0, 0.0, 13.88], [3.5, 1.63, 13.88], [1.11, 3.27, 13.88], [1.11, 0.82, 15.29], [3.5, 4.09, 15.29], [0.0, 2.45, 15.29], [2.31, 4.91, 16.71], [3.5, 1.64, 16.71], [1.11, 3.27, 16.71], [0.0, 2.45, 18.13], [3.5, 4.09, 18.13], [1.11, 0.82, 18.13], [1.11, 3.27, 19.54], [3.5, 1.63, 19.54], [0.0, 4.91, 19.54], [2.31, 2.45, 20.96], [3.5, 4.09, 20.96], [1.11, 0.82, 20.96], [4.61, 0.04, 22.36], [3.51, 1.68, 22.37], [1.12, 3.27, 22.39], [1.13, 0.8, 23.77], [3.42, 4.1, 23.95], [4.6, 2.43, 23.86], [2.27, 14.59, 25.16], [3.55, 1.44, 25.18], [0.9, 3.45, 25.34], [4.52, 2.23, 26.67], [3.07, 3.58, 26.78], [1.26, 0.95, 26.47], [1.22, 5.87, 6.76], [3.38, 8.84, 6.76], [4.61, 7.36, 6.92], [2.3, 9.81, 8.15], [3.54, 6.51, 8.18], [1.07, 8.21, 8.18], [4.61, 7.36, 9.65], [3.48, 9.0, 9.59], [1.12, 5.71, 9.59], [1.12, 8.17, 11.04], [3.49, 6.54, 11.04], [4.61, 9.81, 11.03], [2.31, 7.36, 12.46], [3.5, 8.99, 12.46], [1.11, 5.72, 12.46], [0.0, 4.91, 13.88], [3.5, 6.54, 13.88], [1.11, 8.18, 13.88], [1.11, 5.72, 15.29], [3.5, 8.99, 15.29], [0.0, 7.36, 15.29], [2.31, 9.81, 16.71], [3.5, 6.54, 16.71], [1.11, 8.17, 16.71], [0.0, 7.36, 18.13], [3.5, 8.99, 18.13], [1.11, 5.72, 18.13], [1.11, 8.18, 19.54], [3.5, 6.54, 19.54], [0.0, 9.81, 19.54], [2.31, 7.36, 20.96], [3.5, 8.99, 20.96], [1.11, 5.72, 20.96], [4.61, 4.89, 22.44], [3.51, 6.57, 22.4], [1.14, 8.16, 22.4], [1.21, 5.7, 23.94], [3.58, 8.98, 23.97], [0.07, 7.31, 23.86], [2.31, 4.89, 25.43], [3.79, 6.32, 25.45], [1.41, 8.08, 25.23], [0.27, 7.36, 26.63], [2.86, 10.22, 27.06], [1.7, 6.14, 26.98], [1.22, 10.78, 6.76], [3.38, 13.75, 6.76], [4.61, 12.27, 6.92], [2.3, 0.0, 8.15], [3.54, 11.41, 8.18], [1.07, 13.12, 8.18], [4.61, 12.27, 9.65], [3.48, 13.9, 9.59], [1.12, 10.62, 9.59], [1.12, 13.08, 11.04], [3.49, 11.45, 11.04], [4.61, 14.72, 11.03], [2.31, 12.26, 12.46], [3.5, 13.9, 12.46], [1.11, 10.63, 12.46], [0.0, 9.81, 13.88], [3.5, 11.44, 13.88], [1.11, 13.08, 13.88], [1.11, 10.63, 15.29], [3.5, 13.9, 15.29], [0.0, 12.26, 15.29], [2.31, 14.72, 16.71], [3.5, 11.45, 16.71], [1.11, 13.08, 16.71], [0.0, 12.26, 18.13], [3.5, 13.9, 18.13], [1.11, 10.63, 18.13], [1.11, 13.08, 19.54], [3.5, 11.44, 19.54], [0.0, 14.72, 19.54], [2.31, 12.26, 20.96], [3.5, 13.9, 20.96], [1.11, 10.63, 20.96], [0.0, 9.79, 22.36], [3.51, 11.41, 22.33], [1.13, 13.1, 22.37], [1.18, 10.68, 23.61], [3.47, 13.91, 23.68], [4.57, 12.3, 23.72], [2.24, 9.95, 25.15], [3.22, 11.71, 25.01], [0.88, 13.1, 25.27], [4.44, 11.95, 26.6], [3.02, 13.72, 26.85], [0.49, 10.28, 26.01], [4.02, 5.36, 47.0], [0.95, 9.04, 47.0], [2.41, 10.02, 46.09], [2.57, 6.34, 46.09], [0.22, 8.21, 46.25], [0.14, 4.53, 46.25], [3.45, 8.21, 46.3], [1.52, 4.54, 46.3], [0.83, 7.32, 45.35], [4.15, 3.64, 45.35], [1.82, 9.76, 44.14], [3.16, 6.08, 44.14], [0.21, 7.08, 43.35], [0.15, 3.4, 43.35], [2.48, 5.22, 43.31], [2.49, 8.9, 43.31], [1.12, 5.22, 43.33], [3.85, 8.9, 43.33], [3.15, 4.37, 42.48], [1.82, 8.05, 42.48], [4.12, 6.79, 41.33], [0.86, 10.46, 41.33], [2.49, 4.1, 40.48], [2.49, 7.78, 40.48], [0.19, 9.62, 40.48], [0.17, 5.94, 40.48], [3.44, 9.62, 40.48], [1.54, 5.94, 40.48], [0.86, 8.78, 39.63], [4.11, 5.1, 39.63], [1.81, 3.81, 38.47], [3.16, 7.49, 38.48], [0.18, 8.48, 37.62], [0.18, 4.8, 37.62], [2.5, 6.64, 37.62], [2.48, 10.32, 37.63], [1.13, 6.64, 37.62], [3.84, 10.32, 37.63], [3.17, 5.8, 36.77], [1.81, 9.48, 36.77], [4.12, 8.19, 35.62], [0.86, 4.51, 35.62], [2.49, 5.51, 34.77], [2.49, 9.18, 34.77], [0.19, 3.67, 34.77], [0.17, 7.35, 34.77], [3.44, 3.67, 34.76], [1.54, 7.34, 34.77], [0.86, 10.18, 33.91], [4.11, 6.5, 33.92], [1.79, 5.23, 32.76], [3.13, 8.91, 32.74], [0.13, 9.9, 31.88], [0.18, 6.2, 31.89], [2.46, 8.06, 31.89], [2.47, 4.38, 31.9], [1.09, 8.07, 31.87], [3.83, 4.41, 31.96], [3.12, 7.19, 31.06], [1.81, 3.54, 31.05], [4.07, 9.63, 29.83], [0.79, 5.88, 29.85], [2.46, 6.85, 29.11], [2.35, 10.61, 29.09], [0.14, 4.93, 29.07], [0.08, 8.72, 28.98], [3.37, 5.02, 29.03], [1.45, 8.71, 28.93], [0.78, 3.96, 28.36], [4.0, 7.85, 28.19], [4.02, 12.72, 47.0], [0.95, 1.68, 47.0], [2.41, 2.66, 46.09], [2.57, 13.7, 46.09], [0.22, 0.85, 46.25], [0.14, 11.88, 46.25], [3.45, 0.86, 46.3], [1.52, 11.89, 46.3], [0.83, 14.67, 45.35], [4.15, 10.99, 45.35], [1.82, 2.4, 44.14], [3.16, 13.44, 44.14], [0.21, 14.43, 43.35], [0.15, 10.75, 43.35], [2.48, 12.58, 43.31], [2.49, 1.54, 43.31], [1.12, 12.58, 43.33], [3.85, 1.54, 43.33], [3.15, 11.73, 42.48], [1.82, 0.69, 42.48], [4.12, 14.14, 41.33], [0.86, 3.11, 41.33], [2.49, 11.46, 40.48], [2.49, 0.42, 40.48], [0.19, 2.26, 40.48], [0.17, 13.3, 40.48], [3.44, 2.26, 40.48], [1.54, 13.3, 40.48], [0.86, 1.42, 39.63], [4.11, 12.46, 39.63], [1.81, 11.17, 38.47], [3.16, 0.13, 38.48], [0.18, 1.12, 37.62], [0.18, 12.16, 37.62], [2.5, 14.0, 37.62], [2.48, 2.96, 37.63], [1.13, 14.0, 37.62], [3.84, 2.96, 37.63], [3.17, 13.16, 36.77], [1.81, 2.12, 36.77], [4.12, 0.83, 35.62], [0.86, 11.87, 35.62], [2.49, 12.86, 34.77], [2.49, 1.83, 34.77], [0.19, 11.02, 34.77], [0.17, 14.7, 34.77], [3.44, 11.02, 34.76], [1.54, 14.7, 34.77], [0.86, 2.82, 33.91], [4.11, 13.86, 33.92], [1.79, 12.62, 32.74], [3.17, 1.53, 32.78], [0.22, 2.58, 31.98], [0.16, 13.62, 31.9], [2.48, 0.72, 31.92], [2.46, 11.77, 31.9], [1.12, 0.71, 31.97], [3.82, 11.75, 31.9], [3.13, 14.6, 31.02], [1.77, 10.91, 31.06], [4.05, 2.36, 30.16], [0.78, 13.48, 29.86], [2.52, 14.36, 29.04], [2.48, 3.1, 29.01], [0.16, 12.52, 29.08], [0.01, 1.59, 29.19], [3.4, 12.44, 29.11], [1.35, 1.34, 29.16], [0.87, 11.75, 28.23], [3.74, 1.19, 28.22]], "largest_force_eV_per_A": 0.075}, "notes_on_the_results": {"warnings": ["In the slab of ScBO₃, the elements' potentials have shifted from the bulk's by amounts that differ by 0.34 eV, and their mean places its edges.", "The joined cell has rearranged, moving an atom of F in Li₂ZrF₆ by 1.4 Å, and another search could end elsewhere."]}, "run_times": ["structure search with the learned potential PET-MAD and D3 (275 atoms): 932 s on 16 vCPUs (AMD EPYC).", "r²SCAN+rVV10 potentials and edges of a bulk crystal in our DFT code, 2 runs (9 to 10 atoms): 5 to 6 s each on 16 vCPUs (AMD EPYC).", "HSE06 band edges of a bulk crystal in our DFT code, 2 runs (9 to 10 atoms): 6 to 11 s each on 16 vCPUs (AMD EPYC, Intel Xeon).", "r²SCAN+rVV10 relaxation of a slab in our DFT code, 3 runs (135 to 275 atoms): 126 to 712 s each on 16 vCPUs (Intel Xeon).", "r²SCAN+rVV10 single point of a slab in our DFT code, 3 runs (135 to 275 atoms): 78 to 347 s each on 16 vCPUs (AMD EPYC, Intel Xeon)."]}